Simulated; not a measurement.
{"material": "Pm-3n W(110) on P2₁/c As₂Se₃(010)", "family": "metals on semiconductors and insulators", "design": {"substrate": "As2Se3", "film": "W Pm-3n", "fit": 1}, "method": "One abrupt interface between two stoichiometric slabs in vacuum, at 0 K, with the film strained to the substrate. Indices are on the axes of each space group's standard setting. Each crystal was relaxed beforehand in r²SCAN+rVV10 in VASP. The learned potential PET-MAD ranked its faces and endings, and with D3 chose the arrangement, and but for magnetic metals and some other magnets set the film's thinning and inner displacements and each slab's far face, which DFT holds as they are. r²SCAN+rVV10 in our DFT code (PAW, 480 eV, dipole correction) relaxed up to 6 Å on each side of the interface, and the same atoms of each slab alone, for up to three pairs of endings. The values are those of the pair with the highest work of separation less the cost of its two cuts, which is the potential's less what the bare slabs gain in DFT. Band edges are those of the unstrained bulk crystals in HSE06, plus any spin–orbit shift from r²SCAN in VASP, lined up by the atoms' potentials in each slab's middle, and followed to the interface along any field there.", "check_against_measurements": {"summary": "The barriers were compared with published measurements on 249 pairs, whatever face was measured and with a pair's two barriers related by its measured gap, and were 0.45 eV off for electrons and 0.53 for holes (root mean square), with the largest misses on wide gaps. Their differences between two substrates under one metal beat predicting none, though for electrons only narrowly without the gaps of over 5 eV, but those between two metals on one substrate didn't: they were 0.44 eV off against 0.38, though 70% of those measured at 0.2 eV or more had the right sign. The works were compared with those of 62 pairs, mostly from liquid drops on ceramics or glass and then raised by 28% (the median by which the solid metals' calculated surface energies exceed their liquids' measured surface tensions), and were 0.76 J/m² too high on average, most of all on nitrides, SiC and diamond, and their differences were worse than predicting none (1.04 against 0.54 J/m²). The dipole is unchecked. Where two metals' barriers were calculated to differ by 0.65 eV or more, the measured difference was typically a third of that, so a ranking of metals is the calculation's, and may not hold in real contacts. The 25 electron barriers that were calculated at 0.6 eV or less, with 1.5 eV or more for holes, were 0.5 eV too low on average. About a fifth of the library was added after this comparison: most of its magnets, ordered alloys and semimetals, every crystal of over 24 atoms, and those with Pr, Nd or a noble gas. Eleven electron barriers with those metals, seven of them Cr's, were then 0.77 eV off, or 0.43 without Cr on BN, which was 2.2 eV too low. Three more were stopped unfinished.", "properties": {"electron barrier": {"bar": "missed, with an error in a change of substrate of 0.63 eV, against a bar of 0.40 and 1.31 for predicting no change", "least_change_taken_as_resolved": "0.65 eV"}, "hole barrier": {"bar": "missed, with an error in a change of substrate of 0.80 eV, against a bar of 0.40 and 1.71 for predicting no change", "least_change_taken_as_resolved": "0.8 eV"}}, "failed": {"a barrier's change between two metals on one substrate": "an error of 0.44 eV, against a bar of 0.40 and 0.38 for predicting no change", "work of separation": "an error in a change of 1.04 J/m², against a bar of 0.45 and 0.54 for predicting no change"}}, "known_limit": "Against measurements of liquid metals on crystals with a gap, this method's works of separation did worse than predicting no change. They are those of ideal, clean faces, and can be many times the measured ones, above all on diamond, SiC and nitrides.", "warnings": ["Nothing tests how far the two crystals would react in time, or whether this interface could be grown. Other faces, endings or oxygen contents can give very different values."], "caution": "Some of these results are doubtful; see the notes after them.", "substrate": {"formula": "As2Se3", "space_group": "P2_1/c", "lattice_lengths_A": [4.306, 9.982, 12.828], "face": "(010)", "cells_in_the_ending": 1, "outer_planes_before_relaxing": "Se₂, As₂Se at 1.0 Å, As₂Se at 2.2 Å, Se₂ at 3.0 Å", "on_the_relaxed_bare_face": "each element's outermost atom lies at a depth of 0.0 Å for Se and 0.8 Å for As", "hse06_gap_eV": 1.96, "r2scan_rvv10_gap_without_spin_orbit_coupling_eV": 1.47, "spin_orbit_coupling_included": true, "bare_ionisation_energy_eV": 5.66, "bare_electron_affinity_eV": 3.7}, "film": {"formula": "W", "space_group": "Pm-3n", "lattice_lengths_A": [5.037, 5.037, 5.037], "face": "(110)", "cells_in_the_ending": 1, "outer_planes_before_relaxing": "W₂, W₂ at 0.9 Å, W₂ at 1.8 Å, W₂ at 2.7 Å", "note": "The lattice lengths are the unstrained crystal's, and the bare levels the strained film's.", "bare_work_function_eV": 4.84}, "fit": "3 cells of W(110) on 2 of As₂Se₃(010), with [1-11] along [100], in 104.4 Å² and 196 atoms; the film is strained by −1.0% and −2.0% in the plane and +1.3% along its normal", "values": {"electron_barrier_eV": 0.93, "hole_barrier_eV": 1.03, "work_of_separation_J_per_m2": 3.22, "shortest_distance_across_A": 2.47, "interface_dipole_eV": 0.21}, "standard_errors": {"work_of_separation_J_per_m2": 0.07, "electron_barrier_eV": 0.12, "hole_barrier_eV": 0.12, "interface_dipole_eV": 0.48, "shortest_distance_across_A": 0.03}, "definitions": {"electron_barrier_eV": "The substrate's conduction edge less the Fermi level.", "hole_barrier_eV": "The Fermi level less the substrate's valence edge.", "work_of_separation_J_per_m2": "The energy to part the interface into two relaxed slabs, with the film still strained.", "shortest_distance_across_A": "The shortest distance between an atom of the substrate and one of the film.", "interface_dipole_eV": "How far joining raises the film's levels against the substrate's, from where a common vacuum level puts them.", "standard_errors": "Rough allowances for tied endings, a field in a slab, charge in r²SCAN's bands or a semimetal's gap on the k-mesh. They aren't statistical, and leave out the method's own error."}, "search": ["the learned potential PET-MAD, with D3's dispersion, relaxed 30 placings of 2 pairs of endings, and has a work of separation of 3.30 J/m² for this one", "As₂Se₃ ends, before relaxing and in one cell of its face, in Se₂, As₂Se at 1.0 Å, As₂Se at 2.2 Å, Se₂ at 3.0 Å", "W ends, before relaxing and in one cell of its face, in W₂, W₂ at 0.9 Å, W₂ at 1.8 Å, W₂ at 2.7 Å"], "other_endings": ["in the same DFT with W ending in W, W₂ at 0.9 Å, W₂ at 1.8 Å, W₂ at 2.7 Å (the cut goes through a plane of W₂, and leaves it partly filled, with W), which ranks 0.06 J/m² behind: electron barrier 1.17 eV, hole barrier 0.80 eV, dipole −0.74 eV and work of separation 3.35 J/m², with a bare work function of 4.12 eV for W and W–Se nearest across (its joined cell's furthest atom, of Se, moved 3.40 Å; less sure, for a rearranged joined cell and the start of a reaction or of mixing)", "another pair of endings ties with the first, in this ranking or in the potential's alone, so its values could have come first"], "bonding": "shortest distance across 2.47 Å (W–Se, the film's atom first); contacts within 1.17 times their covalent radii and 0.7 Å of both atoms' shortest: W–Se 22.0 per nm² at 2.47–3.23 Å, W–As 10.5 per nm² at 2.48–2.88 Å", "structure": {"cell_A": [[8.613, 0.0, 0.0], [-0.109, 12.122, 0.0], [0.0, 0.0, 51.2]], "symbols": "Se Se As As Se Se As As Se Se Se Se As As Se Se As As Se Se Se Se As As Se Se As As Se Se Se Se As As Se Se As As Se Se Se Se As As Se Se As As Se Se Se Se As As Se Se As As Se Se Se Se As As Se Se As As Se Se Se Se As As Se Se As As Se Se Se Se As As Se Se As As Se Se Se Se As As Se Se As As Se Se W W W W W W W W W W W W W W W W W W W W W W W W W W W W W W W W W W W W W W W W W W W W W W W W W W W W W W W W W W W W W W W W W W W W W W W W W W W W W W W W W W W W W W W W W W W W W W W W", "substrate_atoms": 100, "positions_from_the_learned_potential_A": [[2.31, 10.37, 6.55], [2.38, 4.96, 6.7], [3.85, 12.05, 7.4], [3.94, 3.3, 7.54], [0.33, 7.64, 7.6], [2.53, 1.57, 8.54], [1.75, 9.35, 8.63], [1.75, 6.02, 8.75], [0.17, 11.0, 9.45], [0.22, 4.33, 9.63], [4.12, 7.92, 11.53], [4.18, 1.18, 11.82], [2.62, 6.2, 12.38], [2.61, 2.86, 12.6], [1.81, 10.65, 12.64], [4.01, 4.59, 13.6], [0.4, 8.92, 13.65], [0.52, 0.13, 13.87], [1.97, 7.25, 14.43], [2.02, 1.86, 14.72], [2.17, 10.26, 16.52], [2.23, 4.88, 16.81], [3.68, 11.99, 17.37], [3.8, 3.2, 17.59], [0.18, 7.53, 17.63], [2.39, 1.47, 18.59], [1.59, 9.26, 18.64], [1.58, 5.93, 18.86], [0.02, 10.94, 19.42], [0.07, 4.2, 19.71], [4.12, 7.92, 21.51], [4.18, 1.18, 21.8], [2.62, 6.2, 22.36], [2.61, 2.86, 22.58], [1.81, 10.65, 22.63], [4.01, 4.59, 23.59], [0.4, 8.92, 23.63], [0.52, 0.13, 23.85], [1.97, 7.25, 24.41], [2.02, 1.86, 24.7], [1.68, 10.6, 26.81], [1.57, 4.47, 26.75], [3.66, 11.89, 27.23], [3.78, 3.56, 26.55], [8.17, 6.77, 27.92], [2.87, 1.79, 28.03], [0.2, 8.35, 29.76], [1.82, 6.07, 28.52], [0.21, 11.75, 30.67], [0.61, 2.97, 29.91], [6.62, 10.37, 6.55], [6.69, 4.96, 6.7], [8.16, 12.05, 7.4], [8.25, 3.3, 7.54], [4.64, 7.64, 7.6], [6.84, 1.57, 8.54], [6.05, 9.35, 8.63], [6.05, 6.02, 8.75], [4.48, 11.0, 9.45], [4.52, 4.33, 9.63], [8.43, 7.92, 11.53], [8.48, 1.18, 11.82], [6.92, 6.2, 12.38], [6.91, 2.86, 12.6], [6.11, 10.65, 12.64], [8.32, 4.59, 13.6], [4.71, 8.92, 13.65], [4.82, 0.13, 13.87], [6.28, 7.25, 14.43], [6.33, 1.86, 14.72], [6.48, 10.26, 16.52], [6.53, 4.88, 16.81], [7.99, 11.99, 17.37], [8.1, 3.2, 17.59], [4.49, 7.53, 17.63], [6.7, 1.47, 18.59], [5.9, 9.26, 18.64], [5.89, 5.93, 18.86], [4.33, 10.94, 19.42], [4.38, 4.2, 19.71], [8.43, 7.92, 21.51], [8.48, 1.18, 21.8], [6.92, 6.2, 22.36], [6.91, 2.86, 22.58], [6.11, 10.65, 22.63], [8.32, 4.59, 23.59], [4.71, 8.92, 23.63], [4.82, 0.13, 23.85], [6.28, 7.25, 24.41], [6.33, 1.86, 24.7], [6.83, 10.45, 27.3], [4.84, 5.39, 27.81], [8.44, 11.95, 27.57], [7.03, 4.66, 28.6], [3.7, 8.08, 29.72], [5.77, 1.96, 29.73], [6.76, 9.2, 30.64], [6.2, 6.42, 30.86], [3.64, 11.38, 29.79], [3.79, 4.58, 30.72], [0.36, 11.07, 44.65], [1.87, 0.97, 44.65], [3.28, 10.52, 43.96], [3.2, 7.56, 43.96], [1.12, 9.02, 43.15], [8.3, 0.99, 43.14], [1.81, 11.55, 42.15], [7.5, 10.58, 42.15], [3.24, 9.04, 41.27], [4.65, 11.06, 41.27], [0.44, 0.46, 40.38], [0.36, 9.55, 40.38], [6.81, 11.06, 39.48], [2.5, 11.06, 39.47], [4.66, 9.55, 38.58], [1.81, 8.54, 38.58], [0.35, 11.06, 37.67], [1.87, 0.96, 37.67], [3.23, 10.56, 36.76], [3.25, 7.53, 36.76], [1.09, 9.04, 35.85], [8.34, 0.96, 35.88], [1.81, 11.55, 34.95], [7.51, 10.56, 34.96], [3.24, 9.04, 34.03], [4.65, 11.06, 34.09], [0.46, 0.52, 33.26], [0.4, 9.57, 33.23], [6.88, 11.1, 32.23], [2.35, 11.2, 32.12], [4.43, 9.67, 31.49], [1.99, 8.38, 31.55], [3.3, 2.99, 44.65], [4.71, 5.01, 44.65], [6.22, 2.44, 43.96], [6.03, 11.6, 43.96], [4.06, 0.94, 43.15], [2.52, 5.03, 43.14], [4.76, 3.46, 42.15], [1.83, 2.5, 42.15], [6.18, 0.96, 41.27], [7.59, 2.98, 41.27], [3.28, 4.5, 40.38], [3.31, 1.46, 40.38], [1.14, 2.98, 39.48], [5.44, 2.98, 39.47], [7.61, 1.47, 38.58], [4.76, 0.45, 38.58], [3.29, 2.98, 37.67], [4.71, 5.0, 37.67], [6.17, 2.48, 36.76], [6.08, 11.57, 36.76], [4.04, 0.96, 35.89], [2.55, 5.01, 35.89], [4.73, 3.48, 34.96], [1.87, 2.48, 35.02], [6.19, 0.98, 34.11], [7.59, 3.0, 34.06], [3.2, 4.54, 33.23], [3.37, 1.43, 33.23], [1.27, 2.93, 32.33], [5.34, 3.07, 32.14], [7.59, 1.68, 31.5], [5.01, 0.41, 31.54], [6.13, 7.03, 44.65], [7.54, 9.05, 44.65], [0.44, 6.48, 43.96], [0.36, 3.52, 43.96], [6.89, 4.98, 43.15], [5.36, 9.07, 43.14], [7.59, 7.5, 42.15], [4.66, 6.54, 42.15], [0.4, 5.0, 41.27], [1.82, 7.02, 41.27], [6.11, 8.54, 40.38], [6.14, 5.5, 40.38], [3.97, 7.02, 39.48], [8.28, 7.02, 39.47], [1.83, 5.51, 38.58], [7.59, 4.49, 38.58], [6.13, 7.02, 37.67], [7.54, 9.04, 37.67], [0.39, 6.52, 36.76], [0.41, 3.49, 36.76], [6.86, 5.01, 35.89], [5.39, 9.04, 35.85], [7.56, 7.52, 34.94], [4.65, 6.53, 34.92], [0.39, 5.01, 34.06], [1.84, 7.0, 34.03], [6.06, 8.51, 33.16], [6.2, 5.46, 33.26], [4.01, 6.84, 32.02], [8.27, 7.12, 32.13], [1.49, 5.45, 31.23], [7.68, 4.43, 31.35]], "relaxed_positions_A": [[2.31, 10.37, 6.55], [2.38, 4.96, 6.7], [3.85, 12.05, 7.4], [3.94, 3.3, 7.54], [0.33, 7.64, 7.6], [2.53, 1.57, 8.54], [1.75, 9.35, 8.63], [1.75, 6.02, 8.75], [0.17, 11.0, 9.45], [0.22, 4.33, 9.63], [4.12, 7.92, 11.53], [4.18, 1.18, 11.82], [2.62, 6.2, 12.38], [2.61, 2.86, 12.6], [1.81, 10.65, 12.64], [4.01, 4.59, 13.6], [0.4, 8.92, 13.65], [0.52, 0.13, 13.87], [1.97, 7.25, 14.43], [2.02, 1.86, 14.72], [2.17, 10.26, 16.52], [2.23, 4.88, 16.81], [3.68, 11.99, 17.37], [3.8, 3.2, 17.59], [0.18, 7.53, 17.63], [2.39, 1.47, 18.59], [1.59, 9.26, 18.64], [1.58, 5.93, 18.86], [0.02, 10.94, 19.42], [0.07, 4.2, 19.71], [4.12, 7.92, 21.51], [4.18, 1.18, 21.8], [2.62, 6.2, 22.36], [2.61, 2.86, 22.58], [1.81, 10.65, 22.63], [4.01, 4.59, 23.59], [0.4, 8.92, 23.63], [0.52, 0.13, 23.85], [1.97, 7.25, 24.41], [2.02, 1.86, 24.7], [1.75, 10.64, 26.77], [1.61, 4.3, 26.97], [3.87, 11.7, 26.97], [3.9, 3.58, 26.59], [8.3, 6.8, 28.06], [3.29, 1.61, 27.98], [-0.05, 8.28, 30.13], [1.87, 5.91, 28.76], [0.38, 11.55, 31.0], [0.86, 2.83, 30.15], [6.62, 10.37, 6.55], [6.69, 4.96, 6.7], [8.16, 12.05, 7.4], [8.25, 3.3, 7.54], [4.64, 7.64, 7.6], [6.84, 1.57, 8.54], [6.05, 9.35, 8.63], [6.05, 6.02, 8.75], [4.48, 11.0, 9.45], [4.52, 4.33, 9.63], [8.43, 7.92, 11.53], [8.48, 1.18, 11.82], [6.92, 6.2, 12.38], [6.91, 2.86, 12.6], [6.11, 10.65, 12.64], [8.32, 4.59, 13.6], [4.71, 8.92, 13.65], [4.82, 0.13, 13.87], [6.28, 7.25, 14.43], [6.33, 1.86, 14.72], [6.48, 10.26, 16.52], [6.53, 4.88, 16.81], [7.99, 11.99, 17.37], [8.1, 3.2, 17.59], [4.49, 7.53, 17.63], [6.7, 1.47, 18.59], [5.9, 9.26, 18.64], [5.89, 5.93, 18.86], [4.33, 10.94, 19.42], [4.38, 4.2, 19.71], [8.43, 7.92, 21.51], [8.48, 1.18, 21.8], [6.92, 6.2, 22.36], [6.91, 2.86, 22.58], [6.11, 10.65, 22.63], [8.32, 4.59, 23.59], [4.71, 8.92, 23.63], [4.82, 0.13, 23.85], [6.28, 7.25, 24.41], [6.33, 1.86, 24.7], [6.94, 10.82, 27.84], [4.93, 5.34, 27.95], [8.9, 12.13, 27.92], [7.2, 4.64, 28.57], [3.68, 7.92, 29.84], [5.97, 1.99, 29.9], [6.6, 9.74, 30.04], [6.32, 6.55, 31.12], [3.53, 11.31, 29.96], [3.96, 4.59, 30.91], [0.44, 10.91, 44.84], [1.96, 0.81, 44.84], [3.37, 10.36, 44.16], [3.29, 7.4, 44.15], [1.21, 8.86, 43.34], [8.39, 0.83, 43.33], [1.9, 11.39, 42.34], [7.59, 10.42, 42.34], [3.33, 8.88, 41.46], [4.74, 10.9, 41.46], [0.53, 0.3, 40.57], [0.45, 9.39, 40.57], [6.9, 10.9, 39.67], [2.59, 10.9, 39.66], [4.75, 9.39, 38.77], [1.9, 8.38, 38.77], [0.44, 10.9, 37.86], [1.96, 0.8, 37.86], [3.32, 10.4, 36.95], [3.34, 7.37, 36.95], [1.17, 8.88, 36.03], [8.43, 0.8, 36.08], [1.9, 11.4, 35.15], [7.58, 10.42, 35.11], [3.34, 8.88, 34.21], [4.74, 10.9, 34.23], [0.55, 0.34, 33.46], [0.46, 9.4, 33.41], [6.92, 10.9, 32.31], [2.55, 11.01, 32.36], [4.54, 9.55, 31.56], [1.97, 8.25, 31.64], [3.39, 2.83, 44.84], [4.8, 4.85, 44.84], [6.31, 2.28, 44.16], [6.12, 11.44, 44.15], [4.15, 0.78, 43.34], [2.61, 4.87, 43.33], [4.85, 3.3, 42.34], [1.92, 2.34, 42.34], [6.27, 0.8, 41.46], [7.68, 2.82, 41.46], [3.36, 4.34, 40.57], [3.4, 1.3, 40.57], [1.23, 2.82, 39.67], [5.53, 2.82, 39.66], [7.7, 1.31, 38.77], [4.85, 0.29, 38.77], [3.38, 2.82, 37.86], [4.8, 4.84, 37.86], [6.26, 2.32, 36.95], [6.17, 11.41, 36.95], [4.14, 0.8, 36.07], [2.64, 4.85, 36.07], [4.81, 3.33, 35.14], [1.97, 2.31, 35.2], [6.29, 0.79, 34.27], [7.65, 2.85, 34.28], [3.29, 4.35, 33.38], [3.47, 1.28, 33.41], [1.26, 2.81, 32.61], [5.45, 2.92, 32.32], [7.7, 1.55, 31.72], [5.07, 0.32, 31.62], [6.22, 6.87, 44.84], [7.63, 8.89, 44.84], [0.53, 6.32, 44.16], [0.45, 3.36, 44.15], [6.98, 4.82, 43.34], [5.45, 8.91, 43.33], [7.68, 7.34, 42.34], [4.75, 6.38, 42.34], [0.49, 4.84, 41.46], [1.91, 6.86, 41.46], [6.2, 8.38, 40.57], [6.23, 5.34, 40.57], [4.06, 6.86, 39.67], [8.37, 6.86, 39.66], [1.92, 5.35, 38.77], [7.68, 4.33, 38.77], [6.22, 6.86, 37.86], [7.63, 8.88, 37.86], [0.48, 6.36, 36.95], [0.5, 3.33, 36.95], [6.93, 4.86, 36.07], [5.48, 8.88, 36.03], [7.64, 7.38, 35.11], [4.75, 6.36, 35.09], [0.47, 4.86, 34.26], [1.95, 6.84, 34.2], [6.14, 8.39, 33.32], [6.3, 5.3, 33.39], [4.05, 6.8, 32.2], [8.42, 6.9, 32.4], [1.54, 5.17, 31.4], [7.62, 4.3, 31.28]], "largest_force_eV_per_A": 0.037}, "notes_on_the_results": {"warnings": ["The joined cell has rearranged, moving an atom of As in As₂Se₃ by 2.4 Å, and another search could end elsewhere.", "The crystals have begun to react or mix, and the values include that. These atoms have lost at least half of their shortest bonds to their own crystal, and are bonded to the other: 3 As of As₂Se₃ (from Se to W) and 6 Se of As₂Se₃ (from As to W)."]}, "run_times": ["structure search with the learned potential PET-MAD and D3 (196 atoms): 558 s on 16 vCPUs (AMD EPYC).", "r²SCAN+rVV10 potentials and edges of a bulk crystal in our DFT code (20 atoms): 7 s on 16 vCPUs (AMD EPYC).", "HSE06 band edges of a bulk crystal in our DFT code (20 atoms): 35 s on 16 vCPUs (AMD EPYC).", "r²SCAN+rVV10 relaxation of a slab in our DFT code, 7 runs (96 to 196 atoms): 115 to 3,886 s each on 16 vCPUs (AMD EPYC).", "r²SCAN+rVV10 single point of a slab in our DFT code, 2 runs (196 atoms): 596 to 650 s each on 60 vCPUs (AMD EPYC, Intel Xeon).", "r²SCAN+rVV10 single point of a slab in our DFT code, 3 runs (96 to 100 atoms): 93 to 303 s each on 16 vCPUs (AMD EPYC)."]}